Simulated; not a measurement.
{"series": "Core-level shifts of B in rock-salt MgO", "what_changes": "its site, its partner and the charge", "about": "These values are gathered from the members' own records, and the series may have further members that aren't given here. A pair of members is compared in the methods that have both. The methods disagree on it if two put it in opposite orders, each by more than any stated margin, and it's otherwise too close to tell if one is within that margin. Signs are counted likewise. A percentage is null where the mean size is within the margin. Agreement between methods doesn't show that they're right.", "quantities": [{"quantity": "its B 1s shift, against the line of B_Mg(+1) in the same crystal, in eV", "methods_and_checks": ["Each is a ΔSCF shift in VASP, with a whole core hole, on r²SCAN's structure in a cell of 160 sites, and is positive for a higher binding energy. A small v is a vacancy. This method missed its lab check: r²SCAN's shifts of hosts' atoms were a mean 56% off those measured for the same bonds at surfaces, at interfaces and in films, mostly too large at charged defects and too small at neutral ones, and its shifts of guests were 89% off. That of Si–H in silicon had the wrong sign, and no metal's line was checked. In our test on one pair of gas molecules, the frozen core of this PAW file for B made the B 1s shift 7% larger than all-electron ΔSCF's in PySCF."], "members": [{"member": "Al_Mg–B_Mg(+2)", "note": "The B has 3 O at 1.41 Å and 3 Mg at 2.44 to 2.45 Å.", "r²SCAN": 0.27, "HSE06": 0.26, "PBEsol": 0.27}, {"member": "B_Mg(-1)", "note": "The B has 1 O at 1.36 Å.", "r²SCAN": -4.14, "HSE06": -3.79, "PBEsol": -3.58}, {"member": "B_Mg–B_Mg(+2)", "note": "The B has 3 O at 1.38 to 1.41 Å and 3 Mg at 2.40 to 2.43 Å.", "r²SCAN": 0.01, "HSE06": -0.01, "PBEsol": 0.02}, {"member": "B_Mg–B_Mg(0)", "note": "The B has 3 O at 1.49 to 1.62 Å, 1 B at 1.61 Å and 3 Mg at 2.47 to 2.51 Å.", "r²SCAN": -3.33, "HSE06": -3.37, "PBEsol": -3.03}, {"member": "B_Mg–F_O(+2)", "note": "The B has 3 O at 1.40 to 1.41 Å and 3 Mg at 2.44 Å.", "r²SCAN": 0.31, "HSE06": 0.29, "PBEsol": 0.3}, {"member": "B_Mg–F_O(0)", "note": "The B has 2 O at 1.46 to 1.47 Å and 3 Mg at 2.30 to 2.35 Å.", "r²SCAN": -3.55, "HSE06": -3.44, "PBEsol": -3.08}, {"member": "B_Mg–Ga_Mg(+2)", "note": "The B has 3 O at 1.41 Å and 3 Mg at 2.44 Å.", "r²SCAN": 0.27, "HSE06": 0.26, "PBEsol": 0.27}, {"member": "B_Mg–Ga_Mg(0)", "note": "The B has 2 O at 1.38 Å and 1 Ga at 1.91 Å.", "r²SCAN": -2.82, "HSE06": -2.85, "PBEsol": -2.54}, {"member": "B_Mg–H_i(+2)", "note": "The B has 3 O at 1.39 to 1.40 Å and 3 Mg at 2.39 to 2.42 Å.", "r²SCAN": 0.3, "HSE06": 0.29, "PBEsol": 0.3}, {"member": "B_Mg–H_i(0)", "note": "The B has 1 H at 1.14 Å, 3 O at 1.56 Å and 3 Mg at 2.51 Å.", "r²SCAN": -3.03, "HSE06": -3.1, "PBEsol": -2.8}, {"member": "B_Mg–Li_Mg(0)", "note": "The B has 3 O at 1.40 to 1.43 Å, 2 Mg at 2.41 Å and 1 Li at 2.43 Å.", "r²SCAN": -0.64, "HSE06": -0.66, "PBEsol": -0.61}, {"member": "B_Mg–N_O(-2)", "note": "The B has 1 N at 1.34 Å and 4 Mg at 2.50 to 2.51 Å.", "r²SCAN": -6.78, "HSE06": -6.59, "PBEsol": -6.07}, {"member": "B_Mg–N_O(0)", "note": "The B has 1 N at 1.41 Å, 2 O at 1.47 Å and 3 Mg at 2.35 to 2.45 Å.", "r²SCAN": -1.98, "HSE06": -1.97, "PBEsol": -1.82}, {"member": "B_Mg–Na_Mg(0)", "note": "The B has 3 O at 1.40 to 1.43 Å, 2 Mg at 2.43 to 2.44 Å and 1 Na at 2.44 Å.", "r²SCAN": -0.64, "HSE06": -0.66, "PBEsol": -0.62}, {"member": "B_Mg–Sc_Mg(+2)", "note": "The B has 3 O at 1.40 to 1.41 Å and 3 Mg at 2.43 to 2.44 Å.", "r²SCAN": 0.27, "HSE06": 0.25, "PBEsol": 0.27}, {"member": "B_Mg–Sc_Mg(0)", "note": "The B has 2 O at 1.47 to 1.50 Å and 2 Mg at 2.51 to 2.53 Å.", "r²SCAN": -3.78, "HSE06": -3.67, "PBEsol": -3.26}, {"member": "B_Mg–Ti_Mg(+3)", "note": "The B has 3 O at 1.40 to 1.41 Å and 3 Mg at 2.44 Å.", "r²SCAN": 0.59, "HSE06": 0.56, "PBEsol": 0.59}, {"member": "B_Mg–v_Mg(-1)", "note": "The B has 3 O at 1.39 to 1.46 Å and 2 Mg at 2.39 Å.", "r²SCAN": -1.22, "HSE06": -1.25, "PBEsol": -1.17}, {"member": "B_Mg–v_O(+1)", "note": "The B has 2 O at 1.43 Å and 3 Mg at 2.37 to 2.45 Å.", "r²SCAN": -2.15, "HSE06": -2.08, "PBEsol": -1.81}, {"member": "B_Mg–v_O(+3)", "note": "The B has 3 O at 1.40 to 1.41 Å and 3 Mg at 2.45 to 2.46 Å.", "r²SCAN": 0.63, "HSE06": 0.62, "PBEsol": 0.62}], "agreement": {"margin": 0.1, "all methods": {"on_each_member's_sign": {"agree": 19, "disagree": 0, "too_close_to_tell": 1}, "on_each_pair's_order": {"agree": 176, "disagree": 0, "too_close_to_tell": 14}}, "HSE06 against r²SCAN": {"on_each_member's_sign": {"agree": 19, "disagree": 0, "too_close_to_tell": 1}, "on_each_pair's_order": {"agree": 177, "disagree": 0, "too_close_to_tell": 13}, "mean_difference": 0.025, "mean_absolute_difference_as_percent_of_the_mean_size": 3.2, "mean_absolute_difference_in_changes_between_members_as_percent_of_their_mean_size": 4.0}, "PBEsol against r²SCAN": {"on_each_member's_sign": {"agree": 19, "disagree": 0, "too_close_to_tell": 1}, "on_each_pair's_order": {"agree": 176, "disagree": 0, "too_close_to_tell": 14}, "mean_difference": 0.183, "mean_absolute_difference_as_percent_of_the_mean_size": 10.1, "mean_absolute_difference_in_changes_between_members_as_percent_of_their_mean_size": 10.8}}}]}